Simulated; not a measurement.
{"formula": "TaWAl6", "space_group": "P4/mmm", "property": "plasma frequency and Fermi velocity", "method": {"name": "r²SCAN", "program": "The DFT code and BoltzTraP2 26.3.1", "known_error": "In our tests on 28 metals, its plasma frequencies missed the measured ones by 13% in the median and were mostly too high, most of all in the magnets Fe and FeSn, at 1.7 and 2.6 times the measured."}, "notes": ["BoltzTraP2 interpolated the bands from 400 irreducible k-points. The sums over the Fermi surface are at 300 K, without spin–orbit coupling. The plasma frequency is Drude's, unscreened. All electrons are taken to have one mean free path λ, which isn't calculated. Correlations that make electrons heavier are left out."], "structure": {"cell": {"a": 3.822, "c": 8.36}, "sites": [["Ta", "1a", 0, 0, 0], ["W", "1d", 0.5, 0.5, 0.5], ["Al", "1b", 0, 0, 0.5], ["Al", "1c", 0.5, 0.5, 0], ["Al", "4i", 0, 0.5, 0.2534]], "relaxed_in": "r²SCAN", "starting_structure": "a guess, made by putting other elements into another crystal's structure, and relaxing or resizing it with learned potentials"}, "values": {"plasma_frequency_eV": 3.44, "rms_fermi_velocity_1e5_m_per_s": 4.09, "resistivity_times_mean_free_path_1e-16_ohm_m2": 18.4, "lowest_plasma_frequency_eV": 3.26, "highest_plasma_frequency_eV": 3.52, "resistivity_times_mean_free_path_along_best_axis_1e-16_ohm_m2": 16.7, "resistivity_times_mean_free_path_along_worst_axis_1e-16_ohm_m2": 23.2}, "ground_state": {"method": "r²SCAN", "program": "dft", "energy_above_hull_meV_per_atom": 32, "magnetic_order": "none"}, "notes_on_the_results": {"notes": ["The plasma frequency is 3.52 eV in the ab plane and 3.26 along c, with a root mean square of 3.44. On their own k-mesh, these sums have 0.41 states per eV and atom at the Fermi level.", "The resistivity times λ is 16.7 × 10⁻¹⁶ Ω m² in the ab plane and 23.2 along c, with a harmonic mean of 18.4."]}, "run_times": {"this_property": ["r²SCAN single point with band energies, 2 runs (8 atoms, 384 k-points): 9 s (bands at 72 k-points) and 12 s (bands at 165 k-points) on 4 vCPUs (AMD EPYC).", "r²SCAN single point with band energies, 3 runs (8 atoms, 384 k-points): from 7 s to 7 s (both of those: bands at 320 k-points) on 16 vCPUs (AMD EPYC), summing to 21 s.", "BoltzTraP2, band interpolation and Boltzmann transport, 3 runs (8 atoms): from 3 s (5 bands, 72 irreducible k-points) to 4 s (6 bands, 400 irreducible k-points) on 4 vCPUs (AMD EPYC), summing to 11 s.", "Together these used 7.7 vCPU-minutes."]}}